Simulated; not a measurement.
{"series": "Interstitial C at the 1/2⟨111⟩ edge dislocation in bcc elements", "what_changes": "the host", "about": "These values are gathered from the members' own records, and the series may have further members that aren't given here. A pair of members is compared in the methods that have both. The methods disagree on it if two put it in opposite orders, each by more than any stated margin, and it's otherwise too close to tell if one is within that margin. Signs are counted likewise. A percentage is null where the mean size is within the margin. Agreement between methods doesn't show that they're right.", "quantities": [{"quantity": "the binding energy at the best place found, in eV (positive for attraction)", "methods_and_checks": ["Plane-wave PAW DFT, on periodic arrays of dislocations 1 to 4 nm apart. PBEsol relaxed the structures, or RPBE those of Fe, Co and Ni, and the other methods are single points. This kind of calculation narrowly missed its check against measurements. r²SCAN gave 9 of 13 bindings within a factor of 1.5 (median error 18%), while H in Al, N in Fe, O in Ta and Ag in Al were 36 to 70% too weak. Differences between like cases had 13 of 16 signs right, but a median error of 53%, where 50% was allowed. That covers only the hosts Al, Fe, Ni, Cu, Ag, Ta and W."], "members": [{"member": "Fe", "note": "Its record lists doubts.", "RPBE": 0.65, "r²SCAN": 0.6}, {"member": "Nb", "PBEsol": 0.41, "r²SCAN": 0.34, "RPBE": 0.37}, {"member": "Mo", "PBEsol": 1.64, "r²SCAN": 1.69, "RPBE": 1.52}, {"member": "Ta", "PBEsol": 0.53, "r²SCAN": 0.45, "RPBE": 0.45}, {"member": "W", "PBEsol": 2.06, "r²SCAN": 2.18, "RPBE": 1.95}], "agreement": {"margin": 0.03, "r²SCAN against RPBE": {"on_each_member's_sign": {"agree": 5, "disagree": 0}, "on_each_pair's_order": {"agree": 10, "disagree": 0}, "mean_difference": 0.064, "mean_absolute_difference_as_percent_of_the_mean_size": 9.7, "mean_absolute_difference_in_changes_between_members_as_percent_of_their_mean_size": 18.0}, "PBEsol against RPBE": {"on_each_member's_sign": {"agree": 4, "disagree": 0}, "on_each_pair's_order": {"agree": 6, "disagree": 0}, "mean_difference": 0.0875, "mean_absolute_difference_as_percent_of_the_mean_size": 8.2, "mean_absolute_difference_in_changes_between_members_as_percent_of_their_mean_size": 4.6}}}]}